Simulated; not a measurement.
{"formula": "SrSnV2O8", "space_group": "C2/c", "property": "effective masses", "method": {"name": "r²SCAN without spin–orbit coupling or phonons, as the bare bands' conductivity masses, averaged over each edge's carriers at 300 K", "program": "The DFT code and BoltzTraP2 26.3.1"}, "notes": ["A carrier's mass is the harmonic mean over directions.", "The distance to the next band is the least at one k-point, among the states within 0.1 eV of the edge.", "Coordinates of k are in the reciprocal axes of the conventional cell.", "The remaining notes are on the crystal's structure and ground state.", "In our tests on thirteen oxides of pentavalent V, the gap in r²SCAN was from 13% narrower than the measured one to 30% wider, and more often wider."], "caution": "Some of these results are doubtful; see the notes after them.", "values": {"electron_mass_mₑ": 3.1, "electron_masses_by_direction_mₑ": {"along b": 1.6, "at 3° from c": 3.6, "at 3° from the normal to the bc plane": 21}, "electron_density_of_states_mass_mₑ": 6.4, "effective_density_of_conduction_states_at_300_K_per_cm3": 4e+20, "conduction_bottom_at": "near k = (0.87, 0.37, 0.04)", "distance_to_the_next_conduction_band_eV": 0.0, "hole_mass_mₑ": 3.7, "hole_masses_by_direction_mₑ": {"along b": 1.6, "at 10° from the normal to the ab plane": 8.1, "at 10° from a": 17}, "hole_density_of_states_mass_mₑ": 5.3, "effective_density_of_valence_states_at_300_K_per_cm3": 3.1e+20, "valence_top_at": "zone-boundary point k = (1, 0, 0)", "distance_to_the_next_valence_band_eV": 0.0}, "structure": {"cell": {"a": 16.718, "b": 5.669, "c": 8.583, "beta": 118.91}, "sites": [["Sr", "4e", 0, 0.6724, 0.25], ["Sn", "4c", 0.25, 0.25, 0], ["V", "8f", 0.1404, 0.2327, 0.2611], ["O", "8f", 0.0396, 0.2804, 0.087], ["O", "8f", 0.1375, 0.0408, 0.8557], ["O", "8f", 0.1589, 0.4722, 0.4033], ["O", "8f", 0.2254, 0.2254, 0.2083]], "relaxed_in": "r²SCAN", "starting_structure": "a guess, made by putting other elements into another crystal's structure, and relaxing or resizing it with learned potentials"}, "ground_state": {"method": "r²SCAN", "program": "dft", "energy_above_hull_meV_per_atom": 0, "magnetic_order": "none"}, "notes_on_the_results": {"on_the_method": {"known_error": "We have no test on bands as narrow as its electrons' and holes', whose masses depend strongly on the functional, and whose real carriers often hop as small polarons."}}, "run_times": {"this_property": ["r²SCAN single point with band energies, 6 runs (24 atoms, 24 k-points): from 9 s (bands at 50 k-points) to 34 s (bands at 320 k-points) on 16 vCPUs (AMD EPYC), summing to 2.4 min.", "r²SCAN single point with band energies (24 atoms, 24 k-points, bands at 1 k-point): 19 s on 4 vCPUs (AMD EPYC).", "BoltzTraP2, band interpolation and Boltzmann transport (24 atoms, 11 bands, 788 irreducible k-points): 31 s on 4 vCPUs (AMD EPYC).", "Together these used 41 vCPU-minutes."]}}